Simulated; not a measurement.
{"series": "Adsorption of N2 on monoclinic HfO₂(001)", "what_changes": "how the surface is ended", "about": "These values are gathered from the members' own records, and the series may have further members that aren't given here. A pair of members is compared in the methods that have both. The methods disagree on it if two put it in opposite orders, each by more than any stated margin, and it's otherwise too close to tell if one is within that margin. Signs are counted likewise. A percentage is null where the mean size is within the margin. Agreement between methods doesn't show that they're right.", "quantities": [{"quantity": "adsorption energy, in eV", "methods_and_checks": ["Plane-wave PAW DFT, with one adsorbate in a periodic slab's cell. A learned potential proposed the poses, r²SCAN+rVV10 relaxed the best, and the other functionals took its lowest structure, which they relaxed again on metals and left as it was elsewhere, so another form may be lower in them. Each value is for the lowest structure found in which the adsorbate stays whole, counted from the clean slab and the free adsorbate, and is negative for binding. A member that reacted in every start, or in effect in its lowest structure, is missing. Reactions weren't searched for and no barrier was calculated, so a member with no remark on a lower product may be only metastable too. Members can also differ in their cell, as each one's coverage shows, and unlike surfaces in their slab's thickness and in how fully they're ended."], "members": [{"member": "bare monoclinic HfO₂(001)", "note": "0.9 per nm²; N bonded to the surface's Hf at 2.53 Å; counted from a metastable form of the clean slab", "r²SCAN+rVV10": -0.43, "rev-vdW-DF2": -0.32, "RPBE-D3": -0.21, "HSE06-D3": -0.36, "ωB97M-V": -0.38}, {"member": "fluorinated monoclinic HfO₂(001), with 7.6 bridging F per nm²", "note": "0.9 per nm²; N bonded to the surface's Hf at 2.54 Å; counted from a metastable form of the clean slab; its class is unchecked against measurements", "r²SCAN+rVV10": -0.41, "rev-vdW-DF2": -0.32, "RPBE-D3": -0.23, "HSE06-D3": -0.36, "ωB97M-V": -0.39}, {"member": "aminated monoclinic HfO₂(001), with 3.8 bridging NH₂ and 3.8 bridging OH per nm²", "note": "0.9 per nm²; N bonded to the surface's Hf at 2.71 Å; counted from a metastable form of the clean slab; its class is unchecked against measurements", "r²SCAN+rVV10": -0.25, "rev-vdW-DF2": -0.16, "RPBE-D3": -0.11, "HSE06-D3": -0.21, "ωB97M-V": -0.23}, {"member": "hydroxylated monoclinic HfO₂(001), with 7.6 bridging OH per nm²", "note": "0.9 per nm²; N bonded to the surface's Hf at 2.73 Å; its class is unchecked against measurements", "r²SCAN+rVV10": -0.25, "rev-vdW-DF2": -0.17, "RPBE-D3": -0.12, "HSE06-D3": -0.21, "ωB97M-V": -0.24}], "agreement": {"margin": 0.05, "all methods": {"on_each_member's_sign": {"agree": 4, "disagree": 0}, "on_each_pair's_order": {"agree": 4, "disagree": 0, "too_close_to_tell": 2}}, "rev-vdW-DF2 against r²SCAN+rVV10": {"on_each_member's_sign": {"agree": 4, "disagree": 0}, "on_each_pair's_order": {"agree": 4, "disagree": 0, "too_close_to_tell": 2}, "mean_difference": 0.0925, "mean_absolute_difference_as_percent_of_the_mean_size": 27.6, "mean_absolute_difference_in_changes_between_members_as_percent_of_their_mean_size": 12.9}, "RPBE-D3 against r²SCAN+rVV10": {"on_each_member's_sign": {"agree": 4, "disagree": 0}, "on_each_pair's_order": {"agree": 4, "disagree": 0, "too_close_to_tell": 2}, "mean_difference": 0.167, "mean_absolute_difference_as_percent_of_the_mean_size": 50.0, "mean_absolute_difference_in_changes_between_members_as_percent_of_their_mean_size": 44.3}, "HSE06-D3 against r²SCAN+rVV10": {"on_each_member's_sign": {"agree": 4, "disagree": 0}, "on_each_pair's_order": {"agree": 4, "disagree": 0, "too_close_to_tell": 2}, "mean_difference": 0.05, "mean_absolute_difference_as_percent_of_the_mean_size": 14.9, "mean_absolute_difference_in_changes_between_members_as_percent_of_their_mean_size": 14.3}, "ωB97M-V against r²SCAN+rVV10": {"on_each_member's_sign": {"agree": 4, "disagree": 0}, "on_each_pair's_order": {"agree": 4, "disagree": 0, "too_close_to_tell": 2}, "mean_difference": 0.025, "mean_absolute_difference_as_percent_of_the_mean_size": 7.5, "mean_absolute_difference_in_changes_between_members_as_percent_of_their_mean_size": 17.1}}}]}